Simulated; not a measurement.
{"formula": "GeNb2O6", "space_group": "Cc", "property": "band gap", "method": {"name": "HSE06, without phonons or spin–orbit coupling, but for the values that name the coupling", "program": "dft", "known_error": "In our tests on 25 oxides of early transition metals to which it gave 2 to 4 eV, HSE06 missed the measured gap, mostly an edge of absorption, by 0.4 eV on average, and was usually too wide."}, "notes": ["HSE06's band edges were sought on its k-mesh, at points where the ground state's bands lie at or near their edges, and where its own levels pointed to a narrower gap. So a place that symmetry doesn't fix is usually taken from those bands, and is only rough.", "Coordinates of k are in the reciprocal axes of the conventional cell."], "values": {"band_gap_eV": 2.69, "gap_type": "indirect", "valence_top_at": "zone-boundary point k = (1, 0, 0)", "conduction_bottom_at": "near k = (0.89, 0.26, −0.13)", "least_direct_gap_eV": 2.75, "least_direct_gap_at": "zone-boundary point k = (1, 0, 0)", "band_gap_with_spin_orbit_eV": 2.68}, "structure": {"cell": {"a": 16.863, "b": 4.877, "c": 5.574, "beta": 90}, "sites": [["Ge", "4a", 0, 0.1894, 0], ["Nb", "4a", 0.1627, 0.2457, 0.3804], ["Nb", "4a", 0.3255, 0.2567, 0.0233], ["O", "4a", 0.0599, 0.0771, 0.2945], ["O", "4a", 0.1321, 0.4588, 0.6308], ["O", "4a", 0.2084, 0.0611, 0.0457], ["O", "4a", 0.2714, 0.4372, 0.3423], ["O", "4a", 0.3483, 0.0415, 0.7599], ["O", "4a", 0.4214, 0.4251, 0.0756]], "relaxed_in": "r²SCAN", "starting_structure": "a guess, made by putting other elements into another crystal's structure, and relaxing or resizing it with learned potentials"}, "ground_state": {"method": "r²SCAN", "program": "dft", "energy_above_hull_meV_per_atom": 17, "band_gap_eV": 2.08, "magnetic_order": "none"}, "notes_on_the_results": {"notes": ["The gap with spin–orbit coupling is HSE06's, less the 0.01 eV that the coupling takes from the gap in r²SCAN on this structure."]}, "run_times": {"this_property": ["HSE06 single point with band energies (18 atoms, 36 k-points, bands at 2 k-points): 52 s on 16 vCPUs (AMD EPYC).", "r²SCAN+SOC single point with band energies (18 atoms, 36 k-points, with a search for the band edges): 4.9 min on 16 vCPUs (AMD EPYC).", "Together these used 93 vCPU-minutes.", "Of these, the runs added for a study of the band edges with spin–orbit coupling used 79 vCPU-minutes."]}}